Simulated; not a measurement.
{"material": "Pnma SrV₂O₆(100) on R-3m Sr₂NI(0001)", "family": "junctions of semiconductors and insulators", "design": {"substrate": "Sr2NI", "film": "SrV2O6", "fit": 1}, "method": "One abrupt interface between two stoichiometric slabs in vacuum, at 0 K, with the film strained to the substrate. Indices are on the axes of each space group's standard setting. Each crystal was relaxed beforehand in r²SCAN+rVV10 in VASP. The learned potential PET-MAD ranked its faces and endings, and with D3 chose the arrangement, and but for magnetic metals and some other magnets set the film's thinning and inner displacements and each slab's far face, which DFT holds as they are. r²SCAN+rVV10 in our DFT code (PAW, 480 eV, dipole correction) relaxed up to 6 Å on each side of the interface, and the same atoms of each slab alone, for up to three pairs of endings. The values are those of the pair with the highest work of separation less the cost of its two cuts, which is the potential's less what the bare slabs gain in DFT. Band edges are those of the unstrained bulk crystals in HSE06, plus any spin–orbit shift from r²SCAN in VASP, lined up by the atoms' potentials in each slab's middle, and followed to the interface along any field there.", "check_against_measurements": {"summary": "The valence offsets were compared with published measurements on 103 pairs, whatever face was measured, and the conduction offsets on 40, many of them derived from measured gaps. They were 0.91 and 0.93 eV off (root mean square). Half of the valence offsets were within 0.38 eV, but 19 missed by over 1 eV, and the worst by 3.9 eV. Sorted afterwards, those with a face that is said to be made neutral by a partly filled plane, or with a warning of a field, did no better than predicting no change, and those with a gap of over 6 eV were about 1.2 eV off. The work and the dipole are unchecked. About a fifth of the library was added after this comparison: most of its magnets, ordered alloys and semimetals, every crystal of over 24 atoms, and those with Pr, Nd or a noble gas.", "properties": {"valence offset": {"bar": "missed, with a mean error in a change of 0.92 eV, against a bar of 0.35 and 1.76 for predicting no change", "least_change_taken_as_resolved": "0.95 eV"}, "conduction offset": {"bar": "missed, with a mean error in a change of 0.70 eV, against a bar of 0.35 and 1.42 for predicting no change", "least_change_taken_as_resolved": "0.95 eV"}}}, "known_limit": "Our DFT code often warns that a k-mesh, which is shifted off Γ, lacks the crystal's symmetry. For 107 bulk crystals with that warning, the HSE06 gaps were within 0.1 eV of VASP's. Its effect on the slabs is untested.", "warnings": ["Only those faces of SrV₂O₆ that have small cells were tried, so it may have one of lower energy.", "Nothing tests how far the two crystals would react in time, or whether this interface could be grown. Other faces, endings or oxygen contents can give very different values."], "caution": "Some of these results are doubtful; see the notes after them.", "substrate": {"formula": "Sr2NI", "space_group": "R-3m", "lattice_lengths_A": [4.003, 4.003, 23.135], "face": "(0001)", "cells_in_the_ending": 2, "outer_planes_before_relaxing": "I, Sr₂ at 2.5 Å", "on_the_relaxed_bare_face": "each element's outermost atom lies at a depth of 0.0 Å for I, 2.3 Å for Sr and 3.7 Å for N", "hse06_gap_eV": 2.8, "r2scan_rvv10_gap_without_spin_orbit_coupling_eV": 2.2, "spin_orbit_coupling_included": true, "bare_ionisation_energy_eV": 5.97, "bare_electron_affinity_eV": 3.17}, "film": {"formula": "SrV2O6", "space_group": "Pnma", "lattice_lengths_A": [9.663, 3.646, 12.536], "face": "(100)", "cells_in_the_ending": 1, "outer_planes_before_relaxing": "O, VO at 1.8 Å, O at 2.0 Å, SrO at 2.8 Å (the cut goes through a plane of V₂O₃, and leaves it partly filled, with VO)", "on_the_relaxed_bare_face": "each element's outermost atom lies at a depth of 0.0 Å for O, 1.6 Å for V and 3.0 Å for Sr", "note": "The lattice lengths are the unstrained crystal's, and the bare levels the strained film's.", "hse06_gap_eV": 4.21, "r2scan_rvv10_gap_without_spin_orbit_coupling_eV": 2.97, "spin_orbit_coupling_included": true, "bare_ionisation_energy_eV": 9.93, "bare_electron_affinity_eV": 5.72}, "fit": "2 cells of SrV₂O₆(100) on 6 of Sr₂NI(0001), with [010] along [1-100], in 83.3 Å² and 216 atoms; the film is strained by −4.2% and −4.9% in the plane and +5.0% along its normal", "values": {"valence_offset_eV": -3.2, "conduction_offset_eV": -1.79, "work_of_separation_J_per_m2": 0.55, "shortest_distance_across_A": 2.46, "interface_dipole_eV": 0.76, "alignment": "staggered (type II), with the lower conduction edge in SrV₂O₆ and the higher valence edge in Sr₂NI"}, "standard_errors": {"valence_offset_eV": 0.2, "conduction_offset_eV": 0.2, "interface_dipole_eV": 0.2}, "definitions": {"valence_offset_eV": "The film's valence edge less the substrate's.", "conduction_offset_eV": "The film's conduction edge less the substrate's.", "work_of_separation_J_per_m2": "The energy to part the interface into two relaxed slabs, with the film still strained.", "shortest_distance_across_A": "The shortest distance between an atom of the substrate and one of the film.", "interface_dipole_eV": "How far joining raises the film's levels against the substrate's, from where a common vacuum level puts them.", "standard_errors": "Rough allowances for tied endings, a field in a slab, charge in r²SCAN's bands or a semimetal's gap on the k-mesh. They aren't statistical, and leave out the method's own error."}, "search": ["the learned potential PET-MAD, with D3's dispersion, relaxed 32 placings, and has a work of separation of 0.81 J/m² for this one", "Sr₂NI(0001) is made neutral by a partly filled outer plane, and ends, before relaxing and in 2 cells of its face, in I, Sr₂ at 2.5 Å", "SrV₂O₆ ends, before relaxing and in one cell of its face, in O, VO at 1.8 Å, O at 2.0 Å, SrO at 2.8 Å (the cut goes through a plane of V₂O₃, and leaves it partly filled, with VO)"], "other_endings": [], "bonding": "shortest distance across 2.46 Å (O–Sr, the film's atom first); contacts within 1.17 times their covalent radii and 0.7 Å of both atoms' shortest: O–Sr 6.0 per nm² at 2.46–2.99 Å, Sr–I 1.2 per nm² at 3.34 Å", "structure": {"cell_A": [[-6.004, -3.466, 0.0], [6.004, -10.399, 0.0], [0.0, 0.0, 60.48]], "symbols": "I Sr Sr N N Sr Sr I I Sr Sr N N Sr Sr I I Sr Sr N N Sr Sr I I Sr Sr N N Sr Sr I I Sr Sr N N Sr Sr I I Sr Sr N N Sr Sr I I Sr Sr N N Sr Sr I I Sr Sr N N Sr Sr I I Sr Sr N N Sr Sr I O V O O O Sr O O V V O O O Sr O O O V V O O O Sr O O O V V O O O Sr O O O V V O O O Sr O O O V V O O O Sr O O O V V O O O Sr O O O V V O O Sr O O O V O O V O O O Sr O O V V O O O Sr O O O V V O O O Sr O O O V V O O O Sr O O O V V O O O Sr O O O V V O O O Sr O O O V V O O O Sr O O O V V O O Sr O O O V O", "substrate_atoms": 72, "positions_from_the_learned_potential_A": [[1.97, -5.79, 7.03], [0.04, -6.91, 9.46], [1.94, -3.5, 9.39], [-0.02, -4.63, 10.77], [-1.98, -8.08, 10.73], [-2.01, -5.79, 12.04], [2.01, -5.77, 12.07], [-4.0, -6.93, 14.58], [-0.0, -6.93, 14.58], [-0.0, -4.62, 17.12], [-2.0, -8.09, 17.12], [2.0, -5.78, 18.44], [-2.0, -5.78, 18.44], [0.0, -6.93, 19.75], [-4.0, -6.93, 19.75], [-2.0, -8.09, 22.29], [-0.0, -4.62, 22.29], [2.0, -5.74, 24.91], [-2.01, -5.78, 24.95], [-1.98, -10.38, 26.09], [0.01, -6.92, 26.25], [1.95, -8.12, 27.53], [-2.0, -8.22, 27.67], [-3.88, -7.0, 30.02], [-0.03, -2.33, 7.03], [-1.96, -3.44, 9.46], [-0.06, -0.03, 9.39], [3.98, -11.56, 10.77], [-3.99, -4.61, 10.73], [-4.02, -2.32, 12.04], [0.01, -2.3, 12.07], [-6.0, -3.47, 14.58], [-2.0, -3.47, 14.58], [-2.0, -1.16, 17.12], [-4.0, -4.62, 17.12], [0.0, -2.31, 18.44], [-4.0, -2.31, 18.44], [-2.0, -3.47, 19.75], [-6.0, -3.47, 19.75], [-4.0, -4.62, 22.29], [-2.0, -1.16, 22.29], [0.02, -2.32, 24.86], [-4.01, -2.35, 24.89], [1.99, -3.48, 26.12], [-2.0, -3.47, 26.07], [0.04, -4.57, 27.6], [-3.98, -4.62, 27.62], [-1.96, -3.37, 29.9], [3.97, -9.26, 7.03], [2.04, -10.38, 9.46], [3.94, -6.97, 9.39], [1.98, -8.1, 10.77], [0.02, -11.54, 10.73], [-0.01, -9.25, 12.04], [4.02, -9.24, 12.07], [-2.0, -10.4, 14.58], [2.0, -10.4, 14.58], [2.0, -8.09, 17.12], [-0.0, -11.55, 17.12], [4.0, -9.24, 18.44], [-0.0, -9.24, 18.44], [2.0, -10.4, 19.75], [-2.0, -10.4, 19.75], [-0.0, -11.55, 22.29], [2.0, -8.09, 22.29], [4.03, -9.25, 24.87], [-0.02, -9.2, 24.87], [-0.02, -0.02, 26.02], [2.0, -10.4, 26.2], [-1.97, -1.18, 27.48], [-0.02, -11.37, 27.51], [-0.1, -13.58, 29.73], [-3.11, -7.05, 53.45], [-3.2, -6.89, 51.9], [-4.03, -5.46, 51.56], [-1.43, -6.49, 51.39], [0.38, -13.1, 50.72], [-3.2, -3.41, 50.47], [-2.66, -7.81, 49.79], [-0.81, -11.02, 49.55], [-1.43, -6.49, 49.36], [-0.02, -12.41, 49.26], [-2.21, -5.14, 49.02], [1.65, -11.83, 48.69], [-4.76, -4.17, 48.5], [-1.69, -9.51, 47.85], [-1.02, -7.19, 47.85], [0.09, -12.59, 47.01], [0.55, -9.91, 46.86], [-4.68, -4.31, 46.86], [1.36, -11.32, 46.56], [-3.88, -5.71, 46.5], [-3.43, -3.01, 46.42], [-2.23, -8.52, 45.65], [-1.63, -6.12, 45.42], [1.44, -11.47, 44.91], [-5.03, -3.7, 44.75], [-1.13, -10.56, 44.44], [-3.37, -3.1, 44.22], [-1.87, -9.17, 44.12], [-2.63, -4.5, 43.9], [-0.52, -8.04, 43.59], [-3.06, -7.14, 43.42], [-0.13, -12.19, 42.91], [-3.73, -2.46, 42.69], [-1.92, -9.09, 41.93], [0.61, -10.06, 41.84], [-3.15, -6.98, 41.77], [-0.17, -8.64, 41.49], [-3.93, -5.56, 41.43], [-1.4, -6.53, 41.33], [0.41, -13.16, 40.57], [-3.19, -3.43, 40.35], [-0.25, -8.47, 39.84], [-2.8, -7.58, 39.68], [-0.69, -11.12, 39.36], [-1.45, -6.45, 39.14], [0.05, -12.51, 39.05], [-2.19, -5.05, 38.83], [1.71, -11.91, 38.51], [-4.76, -4.14, 38.35], [-1.69, -9.49, 37.84], [-1.09, -7.09, 37.62], [0.07, -12.58, 36.82], [0.54, -9.88, 36.76], [-4.66, -4.26, 36.71], [1.35, -11.29, 36.4], [-3.68, -5.55, 36.4], [-3.49, -2.9, 36.25], [-2.6, -8.35, 34.91], [-1.58, -6.16, 35.28], [1.39, -11.36, 34.75], [-4.99, -3.78, 34.58], [-1.1, -10.25, 33.94], [-3.31, -3.22, 34.04], [-1.93, -8.96, 33.49], [-2.51, -4.59, 33.69], [-0.75, -7.57, 33.23], [-0.1, -12.26, 32.87], [-3.74, -2.5, 32.6], [-1.56, -9.27, 31.39], [0.93, -10.39, 31.32], [0.11, -9.07, 30.77], [0.07, -9.12, 29.08], [-0.11, -5.32, 53.45], [-0.2, -5.16, 51.9], [-1.02, -3.72, 51.56], [1.57, -4.76, 51.39], [3.39, -11.37, 50.72], [-0.2, -1.68, 50.47], [0.34, -6.08, 49.79], [2.19, -9.29, 49.55], [1.57, -4.75, 49.36], [2.99, -10.67, 49.26], [0.8, -3.4, 49.02], [4.66, -10.1, 48.69], [-1.76, -2.44, 48.5], [1.32, -7.77, 47.85], [1.98, -5.46, 47.85], [3.09, -10.85, 47.01], [3.55, -8.18, 46.86], [-1.68, -2.58, 46.86], [4.36, -9.58, 46.56], [-0.88, -3.97, 46.5], [-0.43, -1.28, 46.42], [0.77, -6.79, 45.65], [1.37, -4.39, 45.42], [4.44, -9.74, 44.91], [-2.03, -1.97, 44.75], [1.87, -8.83, 44.44], [-0.37, -1.37, 44.22], [1.14, -7.43, 44.12], [0.37, -2.76, 43.9], [2.48, -6.3, 43.59], [-0.06, -5.41, 43.42], [2.87, -10.45, 42.91], [-0.73, -0.72, 42.69], [1.09, -7.35, 41.93], [3.61, -8.32, 41.84], [-0.15, -5.24, 41.77], [2.83, -6.9, 41.49], [-0.93, -3.83, 41.43], [1.6, -4.8, 41.33], [3.41, -11.42, 40.57], [-0.19, -1.69, 40.35], [2.75, -6.74, 39.84], [0.21, -5.84, 39.68], [2.31, -9.38, 39.36], [1.55, -4.71, 39.14], [3.05, -10.78, 39.05], [0.81, -3.32, 38.83], [4.71, -10.18, 38.51], [-1.76, -2.41, 38.35], [1.31, -7.76, 37.84], [1.91, -5.36, 37.62], [3.11, -10.83, 36.82], [3.51, -8.09, 36.72], [-1.73, -2.56, 36.71], [4.32, -9.49, 36.42], [-1.08, -4.05, 36.4], [-0.32, -1.46, 36.22], [0.85, -6.4, 34.93], [1.22, -4.09, 35.7], [4.41, -9.64, 34.77], [-1.99, -2.04, 34.58], [1.72, -8.63, 33.89], [-0.29, -1.52, 34.05], [1.03, -7.24, 33.48], [0.49, -2.91, 33.71], [2.42, -6.15, 32.73], [2.93, -10.54, 32.88], [-0.73, -0.8, 32.61], [1.09, -7.64, 31.29], [3.68, -8.45, 31.52], [2.96, -7.05, 31.07], [3.01, -6.92, 29.41]], "relaxed_positions_A": [[1.97, -5.79, 7.03], [0.04, -6.91, 9.46], [1.94, -3.5, 9.39], [-0.02, -4.63, 10.77], [-1.98, -8.08, 10.73], [-2.01, -5.79, 12.04], [2.01, -5.77, 12.07], [-4.0, -6.93, 14.58], [0.0, -6.93, 14.58], [0.0, -4.62, 17.12], [-2.0, -8.09, 17.12], [2.0, -5.78, 18.44], [-2.0, -5.78, 18.44], [0.0, -6.93, 19.75], [-4.0, -6.93, 19.75], [-2.0, -8.09, 22.29], [0.0, -4.62, 22.29], [2.0, -5.76, 24.87], [-2.0, -5.79, 24.9], [-1.99, -10.38, 26.1], [-0.0, -6.92, 26.23], [1.94, -8.11, 27.5], [-2.01, -8.21, 27.62], [-3.9, -7.02, 30.03], [-0.03, -2.33, 7.03], [-1.96, -3.44, 9.46], [-0.06, -0.03, 9.39], [3.98, -11.56, 10.77], [-3.99, -4.61, 10.73], [-4.02, -2.32, 12.04], [0.01, -2.3, 12.07], [-6.0, -3.47, 14.58], [-2.0, -3.47, 14.58], [-2.0, -1.16, 17.12], [-4.0, -4.62, 17.12], [0.0, -2.31, 18.44], [-4.0, -2.31, 18.44], [-2.0, -3.47, 19.75], [-6.0, -3.47, 19.75], [-4.0, -4.62, 22.29], [-2.0, -1.16, 22.29], [0.02, -2.32, 24.81], [-4.02, -2.33, 24.84], [1.99, -3.48, 26.11], [-1.99, -3.47, 26.06], [0.02, -4.57, 27.54], [-3.98, -4.63, 27.56], [-1.98, -3.36, 29.89], [3.97, -9.26, 7.03], [2.04, -10.38, 9.46], [3.94, -6.97, 9.39], [1.98, -8.1, 10.77], [0.02, -11.54, 10.73], [-0.01, -9.25, 12.04], [4.02, -9.24, 12.07], [-2.0, -10.4, 14.58], [2.0, -10.4, 14.58], [2.0, -8.09, 17.12], [0.0, -11.55, 17.12], [4.0, -9.24, 18.44], [0.0, -9.24, 18.44], [2.0, -10.4, 19.75], [-2.0, -10.4, 19.75], [0.0, -11.55, 22.29], [2.0, -8.09, 22.29], [4.01, -9.23, 24.84], [-0.02, -9.2, 24.83], [-0.0, -0.02, 26.03], [2.0, -10.39, 26.18], [-1.97, -1.18, 27.43], [-0.03, -11.37, 27.48], [-0.11, -13.58, 29.72], [-3.11, -7.05, 53.42], [-3.2, -6.89, 51.86], [-4.03, -5.45, 51.53], [-1.43, -6.48, 51.36], [0.38, -13.09, 50.69], [-3.21, -3.41, 50.44], [-2.67, -7.81, 49.75], [-0.81, -11.02, 49.52], [-1.43, -6.48, 49.33], [-0.02, -12.4, 49.23], [-2.21, -5.13, 48.98], [1.65, -11.83, 48.66], [-4.76, -4.17, 48.47], [-1.69, -9.5, 47.82], [-1.02, -7.18, 47.82], [0.09, -12.58, 46.98], [0.55, -9.91, 46.83], [-4.68, -4.31, 46.83], [1.36, -11.31, 46.53], [-3.88, -5.7, 46.47], [-3.43, -3.01, 46.39], [-2.24, -8.52, 45.62], [-1.64, -6.11, 45.39], [1.43, -11.47, 44.88], [-5.03, -3.7, 44.72], [-1.13, -10.56, 44.41], [-3.37, -3.1, 44.19], [-1.87, -9.16, 44.09], [-2.64, -4.49, 43.87], [-0.53, -8.03, 43.56], [-3.07, -7.13, 43.39], [-0.14, -12.18, 42.88], [-3.74, -2.45, 42.66], [-1.92, -9.08, 41.9], [0.61, -10.05, 41.8], [-3.16, -6.97, 41.74], [-0.17, -8.63, 41.46], [-3.94, -5.56, 41.4], [-1.41, -6.52, 41.3], [0.41, -13.15, 40.54], [-3.19, -3.42, 40.32], [-0.26, -8.47, 39.81], [-2.8, -7.57, 39.65], [-0.69, -11.11, 39.33], [-1.45, -6.44, 39.11], [0.04, -12.51, 39.01], [-2.19, -5.04, 38.8], [1.71, -11.91, 38.48], [-4.76, -4.14, 38.32], [-1.69, -9.49, 37.81], [-1.09, -7.09, 37.59], [0.06, -12.57, 36.8], [0.54, -9.88, 36.74], [-4.65, -4.27, 36.67], [1.35, -11.28, 36.36], [-3.67, -5.57, 36.39], [-3.49, -2.9, 36.23], [-2.59, -8.36, 34.93], [-1.57, -6.19, 35.22], [1.4, -11.37, 34.71], [-4.98, -3.79, 34.57], [-1.1, -10.27, 33.95], [-3.31, -3.21, 34.02], [-1.93, -8.98, 33.49], [-2.51, -4.59, 33.67], [-0.74, -7.61, 33.23], [-0.1, -12.24, 32.79], [-3.73, -2.5, 32.58], [-1.56, -9.27, 31.39], [0.93, -10.38, 31.33], [0.1, -9.05, 30.77], [0.05, -9.12, 29.09], [-0.11, -5.32, 53.42], [-0.2, -5.16, 51.86], [-1.03, -3.72, 51.53], [1.57, -4.75, 51.36], [3.38, -11.36, 50.69], [-0.2, -1.68, 50.44], [0.34, -6.07, 49.75], [2.19, -9.28, 49.52], [1.57, -4.75, 49.33], [2.99, -10.67, 49.23], [0.8, -3.4, 48.98], [4.65, -10.09, 48.66], [-1.76, -2.44, 48.47], [1.31, -7.77, 47.82], [1.98, -5.45, 47.82], [3.09, -10.85, 46.98], [3.55, -8.18, 46.83], [-1.68, -2.57, 46.83], [4.36, -9.58, 46.53], [-0.88, -3.97, 46.47], [-0.43, -1.28, 46.39], [0.77, -6.78, 45.62], [1.37, -4.38, 45.39], [4.44, -9.74, 44.88], [-2.03, -1.97, 44.72], [1.87, -8.83, 44.41], [-0.37, -1.36, 44.19], [1.13, -7.43, 44.09], [0.37, -2.76, 43.87], [2.48, -6.3, 43.56], [-0.06, -5.4, 43.39], [2.87, -10.45, 42.88], [-0.73, -0.72, 42.66], [1.08, -7.35, 41.9], [3.61, -8.32, 41.8], [-0.15, -5.24, 41.74], [2.83, -6.9, 41.46], [-0.93, -3.82, 41.4], [1.6, -4.79, 41.3], [3.41, -11.42, 40.54], [-0.19, -1.69, 40.32], [2.75, -6.74, 39.81], [0.2, -5.84, 39.65], [2.31, -9.38, 39.33], [1.55, -4.71, 39.11], [3.05, -10.78, 39.01], [0.81, -3.31, 38.8], [4.71, -10.17, 38.48], [-1.76, -2.4, 38.32], [1.31, -7.75, 37.81], [1.91, -5.35, 37.59], [3.11, -10.82, 36.8], [3.5, -8.08, 36.69], [-1.72, -2.58, 36.67], [4.31, -9.49, 36.38], [-1.07, -4.07, 36.39], [-0.3, -1.48, 36.2], [0.84, -6.41, 34.94], [1.23, -4.11, 35.65], [4.41, -9.64, 34.73], [-1.98, -2.05, 34.57], [1.73, -8.64, 33.9], [-0.29, -1.52, 34.03], [1.04, -7.26, 33.48], [0.49, -2.9, 33.68], [2.42, -6.15, 32.75], [2.93, -10.53, 32.81], [-0.72, -0.79, 32.6], [1.08, -7.63, 31.29], [3.67, -8.44, 31.55], [2.95, -7.05, 31.05], [3.01, -6.95, 29.39]], "largest_force_eV_per_A": 0.032}, "notes_on_the_results": {"warnings": ["Sr₂NI's bare levels, and so the dipole, are those of its partly filled plane, and may be far from a real surface's. So may the line-up, where the crystals hardly bond.", "In the slab of SrV₂O₆, the elements' potentials have shifted from the bulk's by amounts that differ by 0.28 eV, and their mean places its edges.", "SrV₂O₆'s bare levels, and so the dipole, are those of its partly filled plane, and may be far from a real surface's. So may the line-up, where the crystals hardly bond.", "In r²SCAN's narrower gaps the two crystals' bands overlap, so charge that passes between them may make the offsets too small.", "The joined cell has rearranged, moving an atom of I in Sr₂NI by 2.2 Å, and another search could end elsewhere.", "Alone, the slab of Sr₂NI has rearranged, moving an atom of I by 2.5 Å, much as in the joined cell. Its bare levels are that slab's, and the work is measured against it."]}, "run_times": ["structure search with the learned potential PET-MAD and D3 (216 atoms): 820 s on 16 vCPUs (AMD EPYC).", "r²SCAN+rVV10 potentials and edges of a bulk crystal in our DFT code, 2 runs (4 to 36 atoms): 5 to 26 s each on 16 vCPUs (AMD EPYC, Intel Xeon).", "HSE06 band edges of a bulk crystal in our DFT code (4 atoms): 7 s on 16 vCPUs (AMD EPYC).", "HSE06 band edges of a bulk crystal in our DFT code (36 atoms): 17 s on 60 vCPUs (AMD EPYC).", "r²SCAN+rVV10 relaxation of a slab in our DFT code, 3 runs (72 to 216 atoms): 119 to 1,490 s each on 16 vCPUs (Intel Xeon).", "r²SCAN+rVV10 single point of a slab in our DFT code, 3 runs (72 to 216 atoms): 140 to 1,129 s each on 16 vCPUs (Intel Xeon)."]}